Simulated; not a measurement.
{"formula": "Ba2ScGaO5", "space_group": "Imma", "property": "surface energy and band edges", "of": {"face": "(0 1 0)", "terminations": ["GaO, with O at 1.65 Å beneath it as cut", "O, with Ba at 0.37 Å beneath it as cut"]}, "method": {"name": "r²SCAN on a slab", "program": "dft"}, "notes": ["The cut breaks 11.2 Ba–O (2.94 Å) and 5.6 Ga–O (1.82 Å) bonds per nm², for the two new faces together.", "The slab's two sides differ, so its energy and stress are their means, and any pair of numbers is in the order of the terminations.", "The slab is bare and stoichiometric. A learned potential (PET-OMat) chose its cut.", "The remaining notes are on the crystal's structure and ground state.", "The gap in r²SCAN is typically 20 to 30% too narrow, by our tests."], "caution": "Some of these results are doubtful; see the notes after them.", "structure": {"cell": {"a": 5.903, "b": 15.39, "c": 6.053}, "sites": [["Ba", "8h", 0, 0.1185, 0.5038], ["Sc", "4a", 0, 0, 0], ["Ga", "4e", 0, 0.25, 0.0629], ["O", "4c", 0.25, 0.25, 0.25], ["O", "8g", 0.25, 0.0099, 0.25], ["O", "8h", 0, 0.1426, 0.9369]], "relaxed_in": "r²SCAN", "starting_structure": "a guess, made by putting other elements into another crystal's structure, and relaxing or resizing it with learned potentials", "slab": {"atoms": 54, "thickness_A": 23.1, "surface_cell": {"a": 5.9, "b": 6.05, "gamma": 90.0}}}, "values": {"mean_surface_energy_J_per_m2": null, "ionisation_energy_eV": null, "electron_affinity_eV": null}, "ground_state": {"method": "r²SCAN", "program": "dft", "energy_above_hull_meV_per_atom": 11, "magnetic_order": "none"}, "notes_on_the_results": {"notes": ["As cut, the slab has an electric field inside, from a polar cut or from charge that passes between its sides, and it wasn't relaxed. Another termination of this face needn't have one. Such a field tilts a slab's levels, and makes its energy depend on its thickness. So its figures are unreliable, and none is given as a value.", "The remaining notes are on the crystal's structure and ground state.", "The crystal lies 11 meV per atom above another structure of this formula, one from our own calculations in space group Cmcm."], "on_the_method": {"known_error": "None applies, since it gives no value."}}, "run_times": {"this_property": ["The learned potential PET-OMat, first guess at the structure, which DFT may not use (18 atoms): 11 s on 4 vCPUs (Intel Xeon).", "The learned potential PET-OMat, screening and relaxations of candidate slabs, 4 runs (at most 128 atoms): from 86 s (1 face) to 8.4 min (13 faces) on 16 vCPUs, summing to 15 min.", "r²SCAN single point, 16 runs: from 9 s (36 atoms, 30 k-points) to 3.5 min (90 atoms, 49 k-points, cell with vacuum) on 16 vCPUs, summing to 15 min.", "r²SCAN single point, 3 runs (18 atoms): from 13 s (63 k-points) to 22 s (4×4×4 k-mesh) on 4 vCPUs, summing to 50 s.", "r²SCAN relaxation in a fixed cell, 4 runs (4 k-points, cell with vacuum): from 32 s (54 atoms, 7 steps) to 72 s (108 atoms, 7 steps) on 16 vCPUs, summing to 3.3 min.", "r²SCAN single point with band energies, 2 runs (cell with vacuum): 2.5 min (90 atoms, 9 k-points, bands at 20 k-points) and 2.6 min (108 atoms, 6 k-points, bands at 17 k-points) on 16 vCPUs.", "r²SCAN single point with band energies, 2 runs (18 atoms, 32 k-points, bands at 1 k-point): 8 to 17 s each on 4 vCPUs.", "HSE06 single point, 3 runs: from 15 s (18 atoms, 32 k-points) to 2.3 min (72 atoms, 4 k-points, cell with vacuum) on 16 vCPUs (AMD EPYC), summing to 3.6 min.", "Together these used 11 vCPU-hours.", "These runs were for 5 cuts of its faces together."]}}